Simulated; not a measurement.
{"material": "P-3m1 Bi₄GeTe₇(0001) on P6₃/m Si₃N₄(10-10)", "family": "junctions of semiconductors and insulators", "design": {"substrate": "Si3N4", "film": "Bi4GeTe7", "fit": 1}, "method": "Our DFT code. r²SCAN+rVV10 with PAW at 480 eV and a dipole correction, on two stoichiometric slabs that meet at one interface, in vacuum. A metal's slab is about 12 Å thick, and another's about 18 to 22 Å, or less in the densest crystals. The learned potential PET-MAD, with D3, thins the strained film, relaxes each slab's far face, and searches the placings of a few stored endings. It moves a magnetic metal, and some other magnets, only as a whole, and those thin as a usual metal does. For up to three pairs of endings, DFT then relaxes up to 6 Å on each side of the interface, with the rest of the film rigid, and the same atoms of each slab alone. The values are those of the pair with the highest work of separation less the cost of its two cuts, which is the potential's less what the bare slabs gain in DFT. Band edges are the unstrained bulk crystals' in HSE06, plus spin–orbit shifts from r²SCAN in VASP where an element is as heavy as Cu (in a magnet, only with Se, Br, Te or I). They are lined up by the atoms' potentials in each slab's middle, and followed to the interface along any field there. Where a metal's carriers enter r²SCAN's own bands, they are read just behind the relaxed atoms. The crystals were relaxed once beforehand in VASP's r²SCAN+rVV10, and PET-MAD ranked their faces.", "check_against_measurements": {"summary": "The valence offsets were compared with published measurements on 103 pairs, whatever face was measured, and the conduction offsets on 40, many of them derived from measured gaps. They were 0.91 and 0.93 eV off (root mean square). Half of the valence offsets were within 0.38 eV, but 19 missed by over 1 eV, and the worst by 3.9 eV. Sorted afterwards, those with a face that is said to be made neutral by a partly filled plane, or with a warning of a field, did no better than predicting no change, and those with a gap of over 6 eV were about 1.2 eV off. The work and the dipole are unchecked. About a fifth of the library was added after this comparison: most of its magnets, ordered alloys and semimetals, every crystal of over 24 atoms, and those with Pr, Nd or a noble gas.", "properties": {"valence offset": {"bar": "missed, with a mean error in a change of 0.92 eV, against a bar of 0.35 and 1.76 for predicting no change", "least_change_taken_as_resolved": "0.95 eV"}, "conduction offset": {"bar": "missed, with a mean error in a change of 0.70 eV, against a bar of 0.35 and 1.42 for predicting no change", "least_change_taken_as_resolved": "0.95 eV"}}}, "no_result": "The band edges of bulk Bi₄GeTe₇ couldn't be calculated, so no DFT was run on the interface. The electrons did not reach self-consistency.", "run_times": ["r²SCAN+rVV10 potentials and edges of a bulk crystal in our DFT code, 2 runs (12 to 14 atoms): 7 s each on 16 vCPUs (AMD EPYC).", "HSE06 band edges of a bulk crystal in our DFT code, 2 runs (12 to 14 atoms): 12 to 29 s each on 16 vCPUs (AMD EPYC).", "a step, with no result: 416 s on 16 vCPUs (AMD EPYC).", "structure search with the learned potential PET-MAD and D3 (174 atoms): 900 s on 16 vCPUs (AMD EPYC)."]}